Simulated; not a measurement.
{"property": "energy of slip along a plane", "host": "SiC", "host_structure": "4H", "slip": "slip by 1/3[2 -1 -1 0] on (0 0 0 1), in the shuffle set", "condition": "2×10²⁰ free holes per cm³", "series": ["The slip by 1/3[2 -1 -1 0] on (0 0 0 1), in the shuffle set in 4H-SiC, by free carriers"], "definition": "It's the generalised stacking-fault energy: the excess over the perfect crystal, for each unit of area, as the crystal above a plane slips on that below. Its highest value is the unstable fault energy, and isn't a dislocation's Peierls barrier. On the straight path the atoms and the cell relax only along the normal. Its second half mirrors its first. On the free path they also relax sideways, at right angles to the vector. No atom relaxes along the vector, and the plane keeps its smallest cell, so a lower route may exist. Where the plane has unlike gaps between its layers of atoms, the curve is for one of them, which the structure shows. The carriers have a uniform background of opposite charge in place of dopants, in the neutral crystal's lattice. The smearing weakens their binding, and a deep level can draw only on the carriers of this short cell.", "method": "r²SCAN, with plane waves and PAW, in a leaning periodic cell of 16 atoms with no vacuum, and one slip plane in its 20 Å. The learned potential PET-MAD mapped 121 shifts, up to 1.1 Å to either side of the straight path, in the unstrained neutral crystal. Its lowest route gave the free path's starts. The plane waves faded out smoothly about a cutoff of 390 eV, with Gaussian smearing of 0.1 eV, and energies are taken to zero width. It was relaxed on 12×12×1 (generalised) k-points, and its energy is on 26×26×2 (generalised). The DFT code's search for lower electronic states ran on each final structure, and included magnetic ones. HSE06, PBEsol and LDA repeated the highest points as single points on r²SCAN's structures, at 390, 390 and 390 eV. The structures were scaled by 1.000 for PBEsol and 0.994 for LDA, which brings the pure host to that functional's own volume. HSE06 took the coarser mesh, and its energies add r²SCAN's change from that to the finer one. There is no spin–orbit coupling, and no vibration or temperature. Neighbours are listed out to 2.30 Å, or to 1.22 times the nearest one's distance if that is more.", "known_errors": "The energy of slip hasn't been checked against measurements. Cells half as long again moved six curves' tops by 0.3% on average. A search on a wider grid, with about four times the points, found no lower unbroken path for any of 20 curves drawn at random. The effect of strain or of carriers hasn't been checked against measurements.", "geometry_r2SCAN": {"vector_in_the_printed_cells_ang": [-1.539, 2.665, 0.0], "its_length_ang": 3.078, "gap_between_the_atomic_planes_ang": 1.894}, "straight_path": {"highest_energy_mJ_per_m2": {"r2SCAN": 4271, "HSE06": 4337, "PBEsol": 3861, "LDA": 3985}, "agreement": "The methods agree on the sign. They span 476, or 12% of their mean size.", "its_share_of_the_vector": 0.5, "steepest_slope_r2SCAN_GPa": 44.85, "curve_r2SCAN": {"share_of_the_vector": [0.083, 0.167, 0.25, 0.333, 0.417, 0.5], "energy_mJ_per_m2": [205, 810, 1764, 2897, 3872, 4271], "restoring_stress_GPa": [15.93, 30.99, 42.33, 43.77, 29.37, 0.0], "expansion_along_the_normal_ang": [0.0, 0.0, 0.02, 0.04, 0.08, 0.09], "shortest_distance_across_the_plane_ang": ["Si–C 1.91", "Si–C 1.95", "Si–C 2.03", "Si–C 2.15", "Si–C 2.31", "Si–C 2.48"]}, "at_the_highest_point_r2SCAN": {"on_the_coarser_mesh_mJ_per_m2": 4275, "nearest_inequivalent_atoms": [{"element": "Si", "height_ang": -3.54, "neighbours_ang": "3 C at 1.881, 1 C at 1.901", "bader_charge_e": 2.88}, {"element": "C", "height_ang": -1.64, "neighbours_ang": "4 Si at 1.898", "bader_charge_e": -2.82}, {"element": "Si", "height_ang": -0.97, "neighbours_ang": "3 C at 1.897", "bader_charge_e": 2.59}, {"element": "C", "height_ang": 0.97, "neighbours_ang": "3 Si at 1.884", "bader_charge_e": -2.64}, {"element": "Si", "height_ang": 1.6, "neighbours_ang": "3 C at 1.884, 1 C at 1.897", "bader_charge_e": 2.87}, {"element": "C", "height_ang": 3.5, "neighbours_ang": "3 Si at 1.884, 1 Si at 1.897", "bader_charge_e": -2.88}], "cell_ang": [[3.078, 0.0, 0.0], [1.539, 2.665, 0.0], [-0.769, 1.333, 20.247]], "atoms_ang": ["C 3.078 1.777 0.899", "Si 1.539 2.665 1.519", "C 1.539 2.665 3.411", "Si 1.539 0.888 4.038", "C 1.539 0.888 5.937", "Si 1.539 2.665 6.555", "C 1.539 2.665 8.456", "Si 3.078 1.777 9.121", "C 2.308 3.110 11.061", "Si 2.308 1.333 11.689", "C 2.308 1.333 13.586", "Si 0.769 2.221 14.213", "C 0.769 2.221 16.109", "Si 2.308 1.333 16.730", "C 2.308 1.333 18.621", "Si 2.308 3.110 19.249"]}}, "free_path": {"highest_energy_mJ_per_m2": {"r2SCAN": 3993, "HSE06": 4059, "PBEsol": 3593, "LDA": 3710}, "agreement": "The methods agree on the sign. They span 466, or 12% of their mean size.", "its_share_of_the_vector": 0.5, "curve_r2SCAN": {"share_of_the_vector": [0.083, 0.167, 0.25, 0.333, 0.417, 0.5, 0.583, 0.667, 0.75, 0.833, 0.917], "energy_mJ_per_m2": [205, 805, 1738, 2811, 3674, 3993, 3674, 2811, 1738, 805, 205], "restoring_stress_GPa": [15.88, 30.59, 40.9, 40.37, 24.54, 0.0, -24.53, -40.38, -40.9, -30.59, -15.88], "expansion_along_the_normal_ang": [0.0, 0.0, 0.01, 0.03, 0.05, 0.06, 0.05, 0.03, 0.01, 0.0, 0.0], "move_to_the_side_ang": [-0.01, -0.04, -0.09, -0.19, -0.32, -0.39, -0.32, -0.19, -0.09, -0.04, -0.01], "shortest_distance_across_the_plane_ang": ["Si–C 1.91", "Si–C 1.95", "Si–C 2.02", "Si–C 2.14", "Si–C 2.30", "Si–C 2.47", "Si–C 2.30", "Si–C 2.14", "Si–C 2.02", "Si–C 1.95", "Si–C 1.91"]}, "at_the_highest_point_r2SCAN": {"on_the_coarser_mesh_mJ_per_m2": 3999, "nearest_inequivalent_atoms": [{"element": "Si", "height_ang": -3.5, "neighbours_ang": "3 C at 1.882, 1 C at 1.898", "bader_charge_e": 2.89}, {"element": "C", "height_ang": -1.6, "neighbours_ang": "1 Si at 1.853, 1 Si at 1.898, 2 Si at 1.912", "bader_charge_e": -2.83}, {"element": "Si", "height_ang": -0.95, "neighbours_ang": "1 C at 1.853, 2 C at 1.912", "bader_charge_e": 2.62}, {"element": "C", "height_ang": 0.95, "neighbours_ang": "1 Si at 1.869, 2 Si at 1.901", "bader_charge_e": -2.64}, {"element": "Si", "height_ang": 1.6, "neighbours_ang": "1 C at 1.869, 1 C at 1.895, 2 C at 1.901", "bader_charge_e": 2.85}, {"element": "C", "height_ang": 3.49, "neighbours_ang": "3 Si at 1.885, 1 Si at 1.895", "bader_charge_e": -2.88}], "cell_ang": [[3.078, 0.0, 0.0], [1.539, 2.665, 0.0], [-0.432, 1.527, 20.21]], "atoms_ang": ["C 3.093 1.786 0.917", "Si 1.554 2.674 1.539", "C 1.555 2.675 3.430", "Si 1.555 0.898 4.058", "C 1.550 0.895 5.956", "Si 1.549 2.671 6.577", "C 1.596 2.699 8.474", "Si 3.171 1.831 9.124", "C 2.656 3.310 11.028", "Si 2.636 1.522 11.673", "C 2.658 1.534 13.568", "Si 1.119 2.423 14.195", "C 1.119 2.423 16.090", "Si 2.658 1.534 16.713", "C 2.659 1.535 18.602", "Si 2.659 3.312 19.232"]}}, "perfect_crystal_r2SCAN": {"space_group": "P6_3mc (186)", "unstrained_cell_to_which_the_indices_refer": {"a_ang": 3.078, "b_ang": 3.078, "c_ang": 10.076, "alpha": 90.0, "beta": 90.0, "gamma": 120.0}, "bulk_modulus_at_fixed_shape_and_sites_GPa": 227, "unstrained_gap_eV": 2.61, "atoms": [{"element": "C", "neighbours_ang": "3 Si at 1.883, 1 Si at 1.894", "bader_charge_e": -2.89}, {"element": "Si", "neighbours_ang": "3 C at 1.883, 1 C at 1.888", "bader_charge_e": 2.9}, {"element": "C", "neighbours_ang": "4 Si at 1.886", "bader_charge_e": -2.89}, {"element": "Si", "neighbours_ang": "3 C at 1.886, 1 C at 1.894", "bader_charge_e": 2.89}]}, "run_times": ["r²SCAN relaxation of the perfect crystal, in the DFT code (8 atoms): 12 s on 8 vCPUs (AMD EPYC).", "a search of paths of slip on the learned potential PET-MAD (16 atoms): 24 s on 16 vCPUs (Intel Xeon).", "r²SCAN single points of the perfect crystal, in the DFT code (16 atoms): 30 s on 8 vCPUs (AMD EPYC).", "r²SCAN relaxations and single points along a slip, in the DFT code, 3 runs (16 atoms): 43 to 653 s each on 16 vCPUs (AMD EPYC).", "HSE06 single points on r²SCAN's structures, in the DFT code (16 atoms): 89 s on 16 vCPUs (AMD EPYC).", "PBEsol search for the perfect crystal's volume, in the DFT code (8 atoms): 4 s on 8 vCPUs (AMD EPYC).", "PBEsol single points on r²SCAN's structures, in the DFT code (16 atoms): 40 s on 16 vCPUs (AMD EPYC).", "LDA search for the perfect crystal's volume, in the DFT code (8 atoms): 5 s on 8 vCPUs (AMD EPYC).", "LDA single points on r²SCAN's structures, in the DFT code (16 atoms): 38 s on 16 vCPUs (AMD EPYC)."]}